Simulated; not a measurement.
{"material": "Pmmn CuTe(001) on I4₁/amd TiO₂(112)", "family": "metals on semiconductors and insulators", "design": {"substrate": "TiO2 I4_1/amd", "film": "CuTe", "fit": 1}, "method": "One abrupt interface between two stoichiometric slabs in vacuum, at 0 K, with the film strained to the substrate. Indices are on the axes of each space group's standard setting. Each crystal was relaxed beforehand in r²SCAN+rVV10 in VASP. The learned potential PET-MAD ranked its faces and endings, and with D3 chose the arrangement, and but for magnetic metals and some other magnets set the film's thinning and inner displacements and each slab's far face, which DFT holds as they are. r²SCAN+rVV10 in our DFT code (PAW, 480 eV, dipole correction) relaxed up to 6 Å on each side of the interface, and the same atoms of each slab alone, for up to three pairs of endings. The values are those of the pair with the highest work of separation less the cost of its two cuts, which is the potential's less what the bare slabs gain in DFT. Band edges are those of the unstrained bulk crystals in HSE06, plus any spin–orbit shift from r²SCAN in VASP, lined up by the atoms' potentials in each slab's middle, and followed to the interface along any field there.", "check_against_measurements": {"summary": "The barriers were compared with published measurements on 249 pairs, whatever face was measured and with a pair's two barriers related by its measured gap, and were 0.45 eV off for electrons and 0.53 for holes (root mean square), with the largest misses on wide gaps. Their differences between two substrates under one metal beat predicting none, though for electrons only narrowly without the gaps of over 5 eV, but those between two metals on one substrate didn't: they were 0.44 eV off against 0.38, though 70% of those measured at 0.2 eV or more had the right sign. The works were compared with those of 62 pairs, mostly from liquid drops on ceramics or glass and then raised by 28% (the median by which the solid metals' calculated surface energies exceed their liquids' measured surface tensions), and were 0.76 J/m² too high on average, most of all on nitrides, SiC and diamond, and their differences were worse than predicting none (1.04 against 0.54 J/m²). The dipole is unchecked. Where two metals' barriers were calculated to differ by 0.65 eV or more, the measured difference was typically a third of that, so a ranking of metals is the calculation's, and may not hold in real contacts. The 25 electron barriers that were calculated at 0.6 eV or less, with 1.5 eV or more for holes, were 0.5 eV too low on average. About a fifth of the library was added after this comparison: most of its magnets, ordered alloys and semimetals, every crystal of over 24 atoms, and those with Pr, Nd or a noble gas. Eleven electron barriers with those metals, seven of them Cr's, were then 0.77 eV off, or 0.43 without Cr on BN, which was 2.2 eV too low. Three more were stopped unfinished.", "properties": {"electron barrier": {"bar": "missed, with an error in a change of substrate of 0.63 eV, against a bar of 0.40 and 1.31 for predicting no change", "least_change_taken_as_resolved": "0.65 eV"}, "hole barrier": {"bar": "missed, with an error in a change of substrate of 0.80 eV, against a bar of 0.40 and 1.71 for predicting no change", "least_change_taken_as_resolved": "0.8 eV"}}, "failed": {"a barrier's change between two metals on one substrate": "an error of 0.44 eV, against a bar of 0.40 and 0.38 for predicting no change", "work of separation": "an error in a change of 1.04 J/m², against a bar of 0.45 and 0.54 for predicting no change"}}, "warnings": ["Nothing tests how far the two crystals would react in time, or whether this interface could be grown. Other faces, endings or oxygen contents can give very different values."], "caution": "Some of these results are doubtful; see the notes after them.", "substrate": {"formula": "TiO2", "space_group": "I4_1/amd", "lattice_lengths_A": [3.785, 3.785, 9.516], "face": "(112)", "cells_in_the_ending": 1, "outer_planes_before_relaxing": "O₂, Ti₂ at 1.0 Å, O₂ at 1.9 Å, O₂ at 2.3 Å", "on_the_relaxed_bare_face": "each element's outermost atom lies at a depth of 0.0 Å for O and 1.0 Å for Ti", "hse06_gap_eV": 3.59, "r2scan_rvv10_gap_without_spin_orbit_coupling_eV": 2.48, "spin_orbit_coupling_included": false, "bare_ionisation_energy_eV": 8.76, "bare_electron_affinity_eV": 5.17}, "film": {"formula": "CuTe", "space_group": "Pmmn", "lattice_lengths_A": [3.195, 3.984, 7.101], "face": "(001)", "cells_in_the_ending": 1, "outer_planes_before_relaxing": "Te, Cu at 1.7 Å, Cu at 2.2 Å", "on_the_relaxed_bare_face": "each element's outermost atom lies at a depth of 0.0 Å for Te and 1.7 Å for Cu", "note": "The lattice lengths are the unstrained crystal's, and the bare levels the strained film's.", "bare_work_function_eV": 4.58}, "fit": "7 cells of CuTe(001) on 3 of TiO₂(112), with [210] along [3-1-1], in 87.7 Å² and 200 atoms; the film is strained by +1.6% and −3.1% in the plane and +0.7% along its normal", "values": {"electron_barrier_eV": 0.32, "hole_barrier_eV": 3.27, "work_of_separation_J_per_m2": 0.24, "shortest_distance_across_A": 3.25, "interface_dipole_eV": -0.91}, "standard_errors": {"electron_barrier_eV": 0.2, "hole_barrier_eV": 0.2, "interface_dipole_eV": 0.2}, "definitions": {"electron_barrier_eV": "The substrate's conduction edge less the Fermi level.", "hole_barrier_eV": "The Fermi level less the substrate's valence edge.", "work_of_separation_J_per_m2": "The energy to part the interface into two relaxed slabs, with the film still strained.", "shortest_distance_across_A": "The shortest distance between an atom of the substrate and one of the film.", "interface_dipole_eV": "How far joining raises the film's levels against the substrate's, from where a common vacuum level puts them.", "standard_errors": "Rough allowances for tied endings, a field in a slab, charge in r²SCAN's bands or a semimetal's gap on the k-mesh. They aren't statistical, and leave out the method's own error."}, "search": ["the learned potential PET-MAD, with D3's dispersion, relaxed 32 placings, and has a work of separation of 0.26 J/m² for this one", "TiO₂ ends, before relaxing and in one cell of its face, in O₂, Ti₂ at 1.0 Å, O₂ at 1.9 Å, O₂ at 2.3 Å", "CuTe ends, before relaxing and in one cell of its face, in Te, Cu at 1.7 Å, Cu at 2.2 Å"], "other_endings": [], "bonding": "shortest distance across 3.25 Å (Te–O, the film's atom first); contacts within 1.17 times their covalent radii and 0.7 Å of both atoms' shortest: none", "structure": {"cell_A": [[5.353, 5.459, 0.0], [-10.706, 5.459, 0.0], [0.0, 0.0, 46.08]], "symbols": "O O Ti Ti O O O O Ti Ti O O O O Ti Ti O O O O Ti Ti O O O O Ti Ti O O O O Ti Ti O O O O Ti Ti O O O O Ti Ti O O O O Ti Ti O O O O Ti Ti O O O O Ti Ti O O O O Ti Ti O O O O Ti Ti O O O O Ti Ti O O O O Ti Ti O O O O Ti Ti O O O O Ti Ti O O O O Ti Ti O O O O Ti Ti O O O O Ti Ti O O O O Ti Ti O O O O Ti Ti O O O O Ti Ti O O O O Ti Ti O O Te Cu Cu Te Te Cu Cu Te Te Cu Cu Te Te Cu Cu Te Te Cu Cu Te Te Cu Cu Te Te Cu Cu Te Te Cu Cu Te Te Cu Cu Te Te Cu Cu Te Te Cu Cu Te Te Cu Cu Te Te Cu Cu Te Te Cu Cu Te", "substrate_atoms": 144, "positions_from_the_learned_potential_A": [[-6.62, 4.95, 7.01], [-0.08, 7.68, 7.01], [-1.13, 6.46, 8.0], [-5.57, 3.73, 7.99], [-5.29, 5.61, 8.99], [-1.41, 8.34, 8.99], [-4.02, 8.97, 9.25], [-2.67, 6.24, 9.25], [-9.29, 5.18, 10.27], [-2.76, 7.91, 10.28], [-8.02, 4.19, 11.24], [-4.03, 6.92, 11.24], [-1.36, 7.58, 11.63], [-5.33, 4.85, 11.63], [-6.69, 3.83, 12.59], [-0.0, 6.56, 12.59], [-5.35, 2.83, 13.56], [-1.34, 5.56, 13.56], [-4.01, 6.25, 13.95], [-2.68, 8.98, 13.95], [-4.01, 7.98, 14.92], [-8.03, 5.25, 14.92], [-2.68, 6.98, 15.89], [-4.01, 9.71, 15.89], [-6.69, 4.94, 16.28], [0.0, 7.67, 16.28], [-1.34, 6.67, 17.25], [-5.35, 3.94, 17.25], [0.0, 5.67, 18.23], [-1.34, 8.4, 18.23], [-4.01, 9.08, 18.61], [-2.68, 6.35, 18.61], [-9.37, 5.35, 19.59], [-2.68, 8.08, 19.59], [-8.0, 4.34, 20.56], [-4.05, 7.07, 20.55], [-1.36, 7.72, 20.95], [-5.34, 4.98, 20.95], [-6.62, 4.0, 21.9], [-0.08, 6.73, 21.9], [-5.37, 2.92, 22.96], [-1.32, 5.66, 22.96], [-4.06, 6.3, 23.17], [-2.63, 9.04, 23.17], [-3.81, 8.18, 24.17], [-8.23, 5.45, 24.19], [-2.78, 6.97, 25.18], [-3.92, 9.69, 25.18], [4.09, 4.95, 7.01], [-5.43, 7.68, 7.01], [-6.48, 6.46, 8.0], [-5.57, 9.19, 7.99], [0.07, 0.15, 8.99], [-6.76, 8.34, 8.99], [1.33, 3.52, 9.25], [-8.03, 6.24, 9.25], [1.42, 5.18, 10.27], [-8.11, 7.91, 10.28], [2.69, 4.19, 11.24], [1.33, 1.46, 11.24], [-6.72, 7.58, 11.63], [-5.33, 10.31, 11.63], [-6.69, 9.29, 12.59], [-5.35, 6.56, 12.59], [-5.35, 8.29, 13.56], [-6.69, 5.56, 13.56], [-9.37, 6.25, 13.95], [2.68, 3.52, 13.95], [1.34, 2.52, 14.92], [2.68, 5.25, 14.92], [-8.03, 6.98, 15.89], [1.34, 4.25, 15.89], [4.01, 4.94, 16.28], [-5.35, 7.67, 16.28], [-6.69, 6.67, 17.25], [-5.35, 9.4, 17.25], [-5.35, 5.67, 18.23], [-6.69, 8.4, 18.23], [1.34, 3.62, 18.61], [-8.03, 6.35, 18.61], [1.34, 5.35, 19.59], [-8.03, 8.08, 19.59], [2.71, 4.34, 20.56], [1.31, 1.61, 20.56], [-6.71, 7.71, 20.95], [-5.33, 10.45, 20.95], [-6.61, 9.46, 21.89], [-5.43, 6.73, 21.9], [-5.37, 8.38, 22.95], [-6.68, 5.66, 22.96], [-9.41, 6.31, 23.18], [2.72, 3.57, 23.17], [1.55, 2.73, 24.18], [2.48, 5.46, 24.17], [-8.13, 6.96, 25.2], [1.45, 4.25, 25.18], [-1.26, 4.95, 7.01], [-0.08, 2.22, 7.01], [-1.13, 1.0, 8.0], [-0.22, 3.73, 7.99], [0.07, 5.61, 8.99], [-1.41, 2.88, 8.99], [-4.02, 3.52, 9.25], [2.68, 6.24, 9.25], [-3.93, 5.18, 10.27], [-2.76, 2.45, 10.28], [-2.67, 4.19, 11.24], [1.33, 6.92, 11.24], [-1.36, 2.12, 11.63], [0.02, 4.85, 11.63], [-1.34, 3.83, 12.59], [-0.0, 1.1, 12.59], [-0.0, 2.83, 13.56], [4.01, 5.56, 13.56], [1.34, 6.25, 13.95], [-2.68, 3.52, 13.95], [-4.01, 2.52, 14.92], [-2.68, 5.25, 14.92], [-2.68, 1.52, 15.89], [-4.01, 4.25, 15.89], [-1.34, 4.94, 16.28], [-0.0, 2.21, 16.28], [-1.34, 1.21, 17.25], [0.0, 3.94, 17.25], [-0.0, 0.21, 18.23], [-1.34, 2.94, 18.23], [-4.01, 3.62, 18.61], [2.68, 6.35, 18.61], [-4.01, 5.35, 19.59], [-2.68, 2.62, 19.59], [-2.64, 4.34, 20.55], [1.3, 7.07, 20.55], [-1.35, 2.26, 20.95], [0.02, 4.99, 20.95], [-1.26, 4.0, 21.9], [-0.07, 1.27, 21.9], [-0.01, 2.93, 22.96], [4.03, 5.65, 22.95], [1.3, 6.3, 23.17], [-2.64, 3.58, 23.16], [-3.81, 2.73, 24.17], [-2.88, 5.45, 24.18], [-2.76, 1.52, 25.17], [-3.93, 4.24, 25.18], [-7.73, 6.33, 39.07], [1.07, 1.27, 37.38], [-7.34, 7.9, 36.89], [1.45, 2.83, 35.2], [-7.7, 6.3, 32.04], [1.07, 1.26, 30.39], [-7.33, 7.9, 29.87], [1.43, 2.82, 28.23], [-0.85, 1.65, 39.07], [-2.75, 2.05, 37.38], [-0.46, 3.22, 36.89], [-2.37, 3.61, 35.2], [-0.84, 1.64, 32.1], [-2.75, 2.05, 30.39], [-0.46, 3.21, 29.94], [-2.34, 3.56, 28.2], [-4.67, 2.43, 39.07], [-1.22, 8.29, 37.38], [-4.28, 4.0, 36.89], [-6.19, 4.39, 35.2], [-4.68, 2.47, 32.06], [-1.22, 8.29, 30.33], [-4.28, 3.99, 29.84], [-6.2, 4.38, 28.13], [-3.14, 8.67, 39.07], [-5.05, 9.07, 37.38], [-8.1, 4.78, 36.89], [-10.02, 5.17, 35.2], [-3.12, 8.66, 32.03], [-5.04, 9.06, 30.35], [-8.1, 4.77, 29.84], [-10.05, 5.2, 28.2], [3.74, 3.99, 39.07], [1.84, 4.39, 37.38], [4.13, 5.56, 36.89], [2.22, 5.95, 35.2], [3.77, 3.95, 32.08], [1.84, 4.37, 30.42], [4.13, 5.55, 29.94], [2.22, 5.91, 28.24], [-0.08, 4.77, 39.07], [-1.99, 5.17, 37.38], [0.31, 6.34, 36.89], [-1.61, 6.73, 35.2], [-0.09, 4.78, 32.09], [-1.99, 5.16, 30.36], [0.31, 6.33, 29.93], [-1.56, 6.69, 28.19], [-3.9, 5.55, 39.07], [-5.81, 5.95, 37.38], [-3.51, 7.12, 36.89], [-5.43, 7.51, 35.2], [-3.92, 5.57, 32.02], [-5.81, 5.94, 30.3], [-3.51, 7.11, 29.83], [-5.44, 7.53, 28.14]], "relaxed_positions_A": [[-6.62, 4.95, 7.01], [-0.08, 7.68, 7.01], [-1.13, 6.46, 8.0], [-5.57, 3.73, 7.99], [-5.29, 5.61, 8.99], [-1.41, 8.34, 8.99], [-4.02, 8.97, 9.25], [-2.67, 6.24, 9.25], [-9.29, 5.18, 10.27], [-2.76, 7.91, 10.28], [-8.02, 4.19, 11.24], [-4.03, 6.92, 11.24], [-1.36, 7.58, 11.63], [-5.33, 4.85, 11.63], [-6.69, 3.83, 12.59], [0.0, 6.56, 12.59], [-5.35, 2.83, 13.56], [-1.34, 5.56, 13.56], [-4.01, 6.25, 13.95], [-2.68, 8.98, 13.95], [-4.01, 7.98, 14.92], [-8.03, 5.25, 14.92], [-2.68, 6.98, 15.89], [-4.01, 9.71, 15.89], [-6.69, 4.94, 16.28], [0.0, 7.67, 16.28], [-1.34, 6.67, 17.25], [-5.35, 3.94, 17.25], [0.0, 5.67, 18.23], [-1.34, 8.4, 18.23], [-4.01, 9.08, 18.61], [-2.68, 6.35, 18.61], [-9.37, 5.35, 19.59], [-2.68, 8.08, 19.59], [-8.0, 4.34, 20.56], [-4.04, 7.07, 20.56], [-1.35, 7.73, 20.94], [-5.35, 5.0, 20.94], [-6.63, 4.02, 21.91], [-0.07, 6.75, 21.9], [-5.38, 2.93, 22.96], [-1.32, 5.67, 22.96], [-4.05, 6.31, 23.17], [-2.65, 9.04, 23.17], [-3.82, 8.2, 24.19], [-8.22, 5.48, 24.2], [-2.78, 6.99, 25.18], [-3.91, 9.72, 25.18], [4.09, 4.95, 7.01], [-5.43, 7.68, 7.01], [-6.48, 6.46, 8.0], [-5.57, 9.19, 7.99], [0.07, 0.15, 8.99], [-6.76, 8.34, 8.99], [1.33, 3.52, 9.25], [-8.03, 6.24, 9.25], [1.42, 5.18, 10.27], [-8.11, 7.91, 10.28], [2.69, 4.19, 11.24], [1.33, 1.46, 11.24], [-6.72, 7.58, 11.63], [-5.33, 10.31, 11.63], [-6.69, 9.29, 12.59], [-5.35, 6.56, 12.59], [-5.35, 8.29, 13.56], [-6.69, 5.56, 13.56], [-9.37, 6.25, 13.95], [2.68, 3.52, 13.95], [1.34, 2.52, 14.92], [2.68, 5.25, 14.92], [-8.03, 6.98, 15.89], [1.34, 4.25, 15.89], [4.01, 4.94, 16.28], [-5.35, 7.67, 16.28], [-6.69, 6.67, 17.25], [-5.35, 9.4, 17.25], [-5.35, 5.67, 18.23], [-6.69, 8.4, 18.23], [1.34, 3.62, 18.61], [-8.03, 6.35, 18.61], [1.34, 5.35, 19.59], [-8.03, 8.08, 19.59], [2.7, 4.34, 20.56], [1.31, 1.61, 20.56], [-6.7, 7.73, 20.94], [-5.34, 10.46, 20.94], [-6.63, 9.48, 21.9], [-5.42, 6.75, 21.9], [-5.37, 8.39, 22.96], [-6.67, 5.67, 22.96], [-9.4, 6.31, 23.18], [2.71, 3.58, 23.17], [1.53, 2.75, 24.19], [2.48, 5.48, 24.18], [-8.13, 6.99, 25.19], [1.43, 4.27, 25.17], [-1.26, 4.95, 7.01], [-0.08, 2.22, 7.01], [-1.13, 1.0, 8.0], [-0.22, 3.73, 7.99], [0.07, 5.61, 8.99], [-1.41, 2.88, 8.99], [-4.02, 3.52, 9.25], [2.68, 6.24, 9.25], [-3.93, 5.18, 10.27], [-2.76, 2.45, 10.28], [-2.67, 4.19, 11.24], [1.33, 6.92, 11.24], [-1.36, 2.12, 11.63], [0.02, 4.85, 11.63], [-1.34, 3.83, 12.59], [0.0, 1.1, 12.59], [0.0, 2.83, 13.56], [4.01, 5.56, 13.56], [1.34, 6.25, 13.95], [-2.68, 3.52, 13.95], [-4.01, 2.52, 14.92], [-2.68, 5.25, 14.92], [-2.68, 1.52, 15.89], [-4.01, 4.25, 15.89], [-1.34, 4.94, 16.28], [0.0, 2.21, 16.28], [-1.34, 1.21, 17.25], [0.0, 3.94, 17.25], [0.0, 0.21, 18.23], [-1.34, 2.94, 18.23], [-4.01, 3.62, 18.61], [2.68, 6.35, 18.61], [-4.01, 5.35, 19.59], [-2.68, 2.62, 19.59], [-2.65, 4.34, 20.56], [1.31, 7.07, 20.56], [-1.35, 2.27, 20.95], [0.01, 5.0, 20.94], [-1.27, 4.02, 21.9], [-0.06, 1.29, 21.91], [-0.02, 2.94, 22.96], [4.04, 5.66, 22.96], [1.3, 6.31, 23.17], [-2.65, 3.59, 23.17], [-3.82, 2.75, 24.18], [-2.88, 5.47, 24.19], [-2.76, 1.54, 25.16], [-3.93, 4.26, 25.18], [-7.72, 6.32, 39.24], [1.08, 1.26, 37.55], [-7.33, 7.89, 37.06], [1.46, 2.82, 35.38], [-7.69, 6.3, 32.03], [1.08, 1.25, 30.4], [-7.33, 7.89, 29.87], [1.43, 2.82, 28.24], [-0.84, 1.64, 39.24], [-2.75, 2.04, 37.55], [-0.45, 3.22, 37.06], [-2.37, 3.6, 35.38], [-0.83, 1.64, 32.1], [-2.75, 2.05, 30.42], [-0.46, 3.2, 29.95], [-2.32, 3.57, 28.2], [-4.66, 2.42, 39.24], [-1.22, 8.28, 37.55], [-4.27, 4.0, 37.06], [-6.19, 4.38, 35.38], [-4.68, 2.47, 32.06], [-1.22, 8.29, 30.33], [-4.27, 3.99, 29.82], [-6.19, 4.37, 28.12], [-3.13, 8.66, 39.24], [-5.04, 9.06, 37.55], [-8.1, 4.78, 37.06], [-10.01, 5.16, 35.38], [-3.12, 8.66, 32.02], [-5.04, 9.06, 30.35], [-8.11, 4.76, 29.81], [-10.08, 5.19, 28.19], [3.75, 3.98, 39.24], [1.84, 4.38, 37.55], [4.14, 5.56, 37.06], [2.22, 5.94, 35.38], [3.78, 3.95, 32.08], [1.84, 4.36, 30.44], [4.12, 5.54, 29.95], [2.22, 5.92, 28.26], [-0.08, 4.76, 39.24], [-1.98, 5.16, 37.55], [0.32, 6.34, 37.06], [-1.6, 6.72, 35.38], [-0.1, 4.78, 32.1], [-1.99, 5.16, 30.36], [0.32, 6.33, 29.93], [-1.53, 6.69, 28.18], [-3.9, 5.54, 39.24], [-5.81, 5.94, 37.55], [-3.51, 7.12, 37.06], [-5.42, 7.5, 35.38], [-3.92, 5.57, 32.01], [-5.81, 5.93, 30.3], [-3.51, 7.11, 29.8], [-5.44, 7.51, 28.14]], "largest_force_eV_per_A": 0.011}, "notes_on_the_results": {"known_limit": "Against measurements of liquid metals on crystals with a gap, this method's works of separation did worse than predicting no change. They are those of ideal, clean faces, and can be many times the measured ones, above all on diamond, SiC and nitrides. Our DFT code often warns that a k-mesh, which is shifted off Γ, lacks the crystal's symmetry. For 107 bulk crystals with that warning, the HSE06 gaps were within 0.1 eV of VASP's. Its effect on the slabs is untested. ", "warnings": ["The Fermi level has reached r²SCAN's own conduction band, whose carriers hold it back, so the barriers are less sure. The edges are read just behind the relaxed atoms."]}, "run_times": ["structure search with the learned potential PET-MAD and D3 (200 atoms): 402 s on 16 vCPUs (AMD EPYC).", "r²SCAN+rVV10 potentials and edges of a bulk crystal in our DFT code (6 atoms): 7 s on 16 vCPUs (Intel Xeon).", "HSE06 band edges of a bulk crystal in our DFT code (6 atoms): 8 s on 16 vCPUs (AMD EPYC).", "r²SCAN+rVV10 relaxation of a slab in our DFT code, 3 runs (56 to 200 atoms): 44 to 654 s each on 16 vCPUs (AMD EPYC).", "r²SCAN+rVV10 single point of a slab in our DFT code (200 atoms): 839 s on 60 vCPUs (Intel Xeon).", "r²SCAN+rVV10 single point of a slab in our DFT code, 2 runs (56 to 144 atoms): 192 to 361 s each on 16 vCPUs (AMD EPYC, Intel Xeon)."]}